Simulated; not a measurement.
{"material": "R3m InSe(0001) on P-3m1 La₂O₃(0001)", "family": "junctions of semiconductors and insulators", "design": {"substrate": "La2O3", "film": "InSe R3m", "fit": 1}, "method": "One abrupt interface between two stoichiometric slabs in vacuum, at 0 K, with the film strained to the substrate. Indices are on the axes of each space group's standard setting. Each crystal was relaxed beforehand in r²SCAN+rVV10 in VASP. The learned potential PET-MAD ranked its faces and endings, and with D3 chose the arrangement, and but for magnetic metals and some other magnets set the film's thinning and inner displacements and each slab's far face, which DFT holds as they are. r²SCAN+rVV10 in our DFT code (PAW, 480 eV, dipole correction) relaxed up to 6 Å on each side of the interface, and the same atoms of each slab alone, for up to three pairs of endings. The values are those of the pair with the highest work of separation less the cost of its two cuts, which is the potential's less what the bare slabs gain in DFT. Band edges are those of the unstrained bulk crystals in HSE06, plus any spin–orbit shift from r²SCAN in VASP, lined up by the atoms' potentials in each slab's middle, and followed to the interface along any field there.", "check_against_measurements": {"summary": "The valence offsets were compared with published measurements on 103 pairs, whatever face was measured, and the conduction offsets on 40, many of them derived from measured gaps. They were 0.91 and 0.93 eV off (root mean square). Half of the valence offsets were within 0.38 eV, but 19 missed by over 1 eV, and the worst by 3.9 eV. Sorted afterwards, those with a face that is said to be made neutral by a partly filled plane, or with a warning of a field, did no better than predicting no change, and those with a gap of over 6 eV were about 1.2 eV off. The work and the dipole are unchecked. About a fifth of the library was added after this comparison: most of its magnets, ordered alloys and semimetals, every crystal of over 24 atoms, and those with Pr, Nd or a noble gas.", "properties": {"valence offset": {"bar": "missed, with a mean error in a change of 0.92 eV, against a bar of 0.35 and 1.76 for predicting no change", "least_change_taken_as_resolved": "0.95 eV"}, "conduction offset": {"bar": "missed, with a mean error in a change of 0.70 eV, against a bar of 0.35 and 1.42 for predicting no change", "least_change_taken_as_resolved": "0.95 eV"}}}, "known_limit": "Our DFT code often warns that a k-mesh, which is shifted off Γ, lacks the crystal's symmetry. For 107 bulk crystals with that warning, the HSE06 gaps were within 0.1 eV of VASP's. Its effect on the slabs is untested.", "warnings": ["Nothing tests how far the two crystals would react in time, or whether this interface could be grown. Other faces, endings or oxygen contents can give very different values."], "substrate": {"formula": "La2O3", "space_group": "P-3m1", "lattice_lengths_A": [3.924, 3.924, 6.077], "face": "(0001)", "cells_in_the_ending": 1, "outer_planes_before_relaxing": "O, La at 0.7 Å, O at 2.1 Å", "on_the_relaxed_bare_face": "each element's outermost atom lies at a depth of 0.0 Å for O and 0.6 Å for La", "hse06_gap_eV": 5.27, "r2scan_rvv10_gap_without_spin_orbit_coupling_eV": 4.18, "spin_orbit_coupling_included": true, "bare_ionisation_energy_eV": 6.37, "bare_electron_affinity_eV": 1.09}, "film": {"formula": "InSe", "space_group": "R3m", "lattice_lengths_A": [4.022, 4.022, 25.297], "face": "(0001)", "cells_in_the_ending": 1, "outer_planes_before_relaxing": "Se, In at 1.3 Å", "on_the_relaxed_bare_face": "each element's outermost atom lies at a depth of 0.0 Å for Se and 1.3 Å for In", "note": "The lattice lengths are the unstrained crystal's, and the bare levels the strained film's.", "hse06_gap_eV": 1.12, "r2scan_rvv10_gap_without_spin_orbit_coupling_eV": 0.8, "spin_orbit_coupling_included": true, "bare_ionisation_energy_eV": 5.64, "bare_electron_affinity_eV": 4.51}, "fit": "1 cell of InSe(0001) on 1 of La₂O₃(0001), with [11-20] along [11-20], in 13.3 Å² and 27 atoms; the film is strained by −2.4% and −2.4% in the plane and +1.8% along its normal", "values": {"valence_offset_eV": 0.56, "conduction_offset_eV": -3.59, "work_of_separation_J_per_m2": 0.4, "shortest_distance_across_A": 3.41, "interface_dipole_eV": -0.17, "alignment": "straddling (type I), with the lower conduction edge in InSe and the higher valence edge in InSe"}, "standard_errors": {}, "definitions": {"valence_offset_eV": "The film's valence edge less the substrate's.", "conduction_offset_eV": "The film's conduction edge less the substrate's.", "work_of_separation_J_per_m2": "The energy to part the interface into two relaxed slabs, with the film still strained.", "shortest_distance_across_A": "The shortest distance between an atom of the substrate and one of the film.", "interface_dipole_eV": "How far joining raises the film's levels against the substrate's, from where a common vacuum level puts them."}, "search": ["the learned potential PET-MAD, with D3's dispersion, relaxed 32 placings, and has a work of separation of 0.57 J/m² for this one", "La₂O₃ ends, before relaxing and in one cell of its face, in O, La at 0.7 Å, O at 2.1 Å", "InSe ends, before relaxing and in one cell of its face, in Se, In at 1.3 Å"], "other_endings": [], "bonding": "shortest distance across 3.41 Å (Se–La, the film's atom first); contacts within 1.17 times their covalent radii and 0.7 Å of both atoms' shortest: Se–La 7.5 per nm² at 3.41 Å", "structure": {"cell_A": [[3.924, 0.0, 0.0], [-1.962, 3.398, 0.0], [0.0, 0.0, 56.0]], "symbols": "O La O La O O La O La O O La O La O Se In In Se Se In In Se Se In In Se", "substrate_atoms": 15, "positions_from_the_learned_potential_A": [[-0.0, 2.26, 7.09], [1.96, 1.13, 7.72], [0.0, 0.01, 9.26], [-0.0, 2.26, 10.75], [1.96, 1.13, 11.42], [-0.0, 2.27, 13.19], [1.96, 1.13, 13.85], [0.0, 0.0, 15.34], [-0.0, 2.27, 16.83], [1.96, 1.13, 17.49], [-0.0, 2.27, 19.24], [1.96, 1.13, 19.94], [0.01, 0.01, 21.37], [-0.01, 2.26, 22.94], [1.95, 1.13, 23.49], [1.96, 1.15, 48.91], [-0.0, 0.01, 47.58], [3.92, 0.01, 44.8], [1.95, 1.14, 43.47], [3.91, 0.01, 40.32], [-0.01, 2.27, 39.0], [-0.01, 2.27, 36.21], [3.92, 0.01, 34.89], [-0.01, 2.27, 31.74], [1.95, 1.14, 30.43], [1.96, 1.14, 27.64], [-0.0, 2.27, 26.32]], "relaxed_positions_A": [[-0.0, 2.26, 7.09], [1.96, 1.13, 7.72], [0.0, 0.01, 9.26], [-0.0, 2.26, 10.75], [1.96, 1.13, 11.42], [0.0, 2.27, 13.19], [1.96, 1.13, 13.85], [0.0, 0.0, 15.34], [0.0, 2.27, 16.83], [1.96, 1.13, 17.49], [0.0, 2.27, 19.27], [1.96, 1.13, 19.93], [0.0, 0.0, 21.41], [-0.0, 2.26, 22.91], [1.96, 1.13, 23.53], [1.96, 1.14, 48.89], [-0.0, 0.01, 47.57], [3.92, 0.01, 44.78], [1.96, 1.14, 43.46], [3.92, 0.01, 40.3], [-0.01, 2.27, 38.98], [-0.01, 2.27, 36.2], [3.92, 0.01, 34.87], [-0.01, 2.27, 31.72], [1.96, 1.14, 30.4], [1.96, 1.14, 27.62], [-0.01, 2.27, 26.32]], "largest_force_eV_per_A": 0.018}, "run_times": ["structure search with the learned potential PET-MAD and D3 (27 atoms): 68 s on 16 vCPUs (AMD EPYC).", "r²SCAN+rVV10 potentials and edges of a bulk crystal in our DFT code, 2 runs (4 to 5 atoms): 6 to 8 s each on 16 vCPUs (AMD EPYC, Intel Xeon).", "HSE06 band edges of a bulk crystal in our DFT code, 2 runs (4 to 5 atoms): 7 to 13 s each on 16 vCPUs (AMD EPYC).", "r²SCAN+rVV10 relaxation of a slab in our DFT code, 3 runs (12 to 27 atoms): 24 to 162 s each on 16 vCPUs (AMD EPYC, Intel Xeon).", "r²SCAN+rVV10 single point of a slab in our DFT code, 3 runs (12 to 27 atoms): 8 to 120 s each on 16 vCPUs (AMD EPYC, Intel Xeon)."]}